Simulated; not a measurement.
{"formula": "CoPtGe2", "space_group": "P2_1/m", "property": "orbital make-up of the electronic states", "method": {"name": "r²SCAN, with Löwdin's projections of the states", "program": "our DFT code", "known_error": "In our tests on 61 crystals, our DFT code and VASP agreed within 0.05 eV on a centre and 1 point on a share nine times in ten, but another choice of orbitals often changes a share by 10 to 60% of itself, and typically moves a centre by 0.1 eV, or by 0.3 for an early metal's d and 0.7 for a metal's p."}, "notes": ["Our DFT code projects the states on free atoms' orbitals, made orthogonal by Löwdin's method, and our own script averages over energy, so counts and shares are approximate.", "A shell's centre is the mean energy of the middle 80% of its filled states, over all its element's atoms, and its marks are the means around their 10% and 90% points. Its count includes its share of the bonds, so a formally empty shell has one too.", "Energies are from the Fermi level, and states are counted down to −12 eV, or −17 for Ge 4s and Ge 4p. A shell may have gaps between its marks, so its centre is a mean and needn't be a level. Weight in a distant band can pull a mark far out, and the centre too.", "Densities of states are of both spins, and are converged to about 5%, except beside narrow peaks and in dips. Those at the Fermi level are averaged over about 0.1 eV, so beside a steep edge they take in its tail.", "The rest of the states lies in shells that aren't named, such as most elements' outer s, or in no orbital, as between the atoms. Most metals' empty p shells aren't projected on, so their neighbours' counts and shares take in part of that weight.", "These states are calculated without spin–orbit coupling, which would split Pt 5d."], "structure": {"cell": {"a": 5.361, "b": 3.56, "c": 6.114, "beta": 90.4}, "sites": [["Co", "2e", 0.0026, 0.25, 0.2979], ["Pt", "2e", 0.5004, 0.25, 0.2053], ["Ge", "2e", 0.1683, 0.25, 0.9156], ["Ge", "2e", 0.7186, 0.25, 0.5809]], "relaxed_in": "r²SCAN", "starting_structure": "a guess, made by putting other elements into another crystal's structure, and relaxing or resizing it with learned potentials"}, "values": {"filled_shells": {"Co 3d": {"electrons_per_atom": 8.0, "centre_eV": -1.76, "lower_mark_eV": -3.9, "upper_mark_eV": -0.8}, "Pt 5d": {"electrons_per_atom": 8.9, "centre_eV": -4.19, "lower_mark_eV": -6.6, "upper_mark_eV": -2.0}, "Ge 4s": {"electrons_per_atom": 1.5, "centre_eV": -9.18, "lower_mark_eV": -11.7, "upper_mark_eV": -3.6}, "Ge 4p": {"electrons_per_atom": 2.8, "centre_eV": -4.15, "lower_mark_eV": -8.2, "upper_mark_eV": -1.2}}, "states_at_the_fermi_level_per_eV_per_atom": 0.19, "mean_states_per_eV_per_atom_in_ranges_from_the_fermi_level": {"−1.5 to 0 eV": 0.84, "−0.3 to 0 eV": 0.24, "0 to 0.3 eV": 0.17, "0 to 1.5 eV": 0.35}, "shares_at_the_fermi_level_percent": {"Co 3d": 45, "Ge 4p": 32, "Pt 5d": 12, "Ge 4s": 6, "the rest": 5}, "states_at_the_fermi_level_per_eV_per_atom_of_its_element": {"Co 3d": 0.34, "Pt 5d": 0.086, "Ge 4s": 0.022, "Ge 4p": 0.12}}, "ground_state": {"method": "r²SCAN", "program": "our DFT code", "energy_above_hull_meV_per_atom": 0, "magnetic_order": "none"}, "notes_on_the_results": {"notes": ["Within 1.5 eV of the Fermi level the density of states, per eV and atom and averaged over about 0.1 eV, is highest (1.49) at −1.00 eV. Within 1.5 eV of the Fermi level it is lowest (0.17) at +0.15 eV."]}, "run_times": {"this_property": ["Our DFT code, r²SCAN single point with density of states (8 atoms, 420 k-points, 2,376-point k-mesh for the density of states): 26 s on 16 vCPUs (AMD EPYC)."]}}